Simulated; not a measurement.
{"what": "One Cl atom of 5 eV hits bare monoclinic HfO₂(-111), along the normal, as an ion from a plasma would", "aimed_at": "a point 0.1 Å from the highest Hf atom", "series": "Other records change one of the energy, the projectile, the angle, the aim and the surface.", "method": "Born–Oppenheimer dynamics on r²SCAN forces from plane-wave PAW DFT in VASP, at a cutoff of 400 eV, with the PAW files O_GW_new, Hf_sv_GW and Cl_h, the Γ point, Gaussian smearing of 0.08 eV and no dipole correction. Our script moved the atoms by velocity Verlet, with a varying time step. The slab was relaxed in r²SCAN, to forces of 0.03 eV/Å, and starts at rest, with no thermal or zero-point motion. The Cl arrives as a neutral atom with 5 eV far from the surface, and stands for an ion that has been neutralised on its way in. It starts spin-polarised, and the total spin is free to change. The atoms at the slab's back are on weak springs, with friction and a mass of at least 16 daltons, so that they take up the shock as a deep solid would. Atoms over 4.6 Å to the side of the first contact have a weaker friction, which takes up what would have spread sideways, unless the projectile has touched them or they're off their sites. Spin-polarised states are tried as atoms come loose. They're also tried every 70 steps while a bond is broken. If a trial's state is lower, and the atom or group that gains the moment is loose, that gets the difference back as motion, having been pulled back by too high a state. Otherwise the difference is lost. Whatever comes clear of the slab is taken out of the cell, and its energy is corrected for the rest of its way by calculating it and the slab apart. The run ends 60 fs after the last atom had 1 eV or was on its way out, or at a limit of time or steps. It goes on for up to 510 fs after the hardest collision while a halogen, or a projectile heavier than He, is driven in and most of the energy is potential, since it may then rebound. If a bond has changed, an atom other than H is over 2 Å from its place, or the slab has gained or lost an atom, it's then relaxed with its back held, which is a sudden quench.", "surface": "The slab was cut from the bulk crystal, with 3 trilayers, of which the lowest is held. Its back is bare and relaxed. For this impact it was thickened by 3.2 Å of its crystal. The cell is Hf₄₈O₉₆, over 131 Å², and 12.0 Å thick. Here only 27 atoms count as its back, and the rest are free.", "known_errors": "This is one trajectory, and no yield or mean. The first collision changes smoothly with the aim and the energy, but what leaves and what damage stays can change wholly with a shift of a few tenths of an Å, as a real surface's vibrations would bring. The surface is undamaged, where one under a plasma is soon disordered. The electrons stay in their ground state, so an ion's neutralisation energy and any heating of the electrons are left out. The usual cells' sizes and frictions were tested with the learned potential NEP89 and a ZBL repulsion, on 780 impacts of Ar at 25 to 75 eV on 13 surfaces, against cells of about 800 to 1,500 atoms, which for the amorphous ones were wider but no deeper. The projectile's fate was the same in 97%, and the energy that it kept differed by a mean 0.4% of the impact's. Where either cell lost an atom off its top, both lost as many in about 70%. The counts of broken bonds differed by 28% of their mean. This sort of impact hasn't been checked against measurements.", "depths": "Depths count down from the host's top, which is the highest atom of its own elements in the slab at rest, outside any loose molecule, and are negative above that. Bonds are judged by distance.", "first_atoms_near_the_line_of_flight_in_r²SCAN": [{"atom": "O", "depth_Å": 0.0, "off_the_line_by_Å": 1.69, "bonded_to": "2 Hf", "its_shortest_bond_Å": 1.97, "Bader_charge_e": -1.19}, {"atom": "Hf", "depth_Å": 0.9, "off_the_line_by_Å": 0.1, "bonded_to": "6 O", "its_shortest_bond_Å": 1.97, "Bader_charge_e": 2.62}, {"atom": "O", "depth_Å": 2.5, "off_the_line_by_Å": 1.15, "bonded_to": "3 Hf", "its_shortest_bond_Å": 2.0, "Bader_charge_e": -1.28}, {"atom": "O", "depth_Å": 2.18, "off_the_line_by_Å": 1.94, "bonded_to": "4 Hf", "its_shortest_bond_Å": 2.11, "Bader_charge_e": -1.36}], "outcome_in_r²SCAN": "The Cl is reflected, and keeps 1.32 eV (26.5% of its energy). Nothing else leaves within 184 fs. No bond is left broken or new.", "the_trajectory_in_r²SCAN": {"fs": 184, "steps": 78, "the_projectile's_greatest_depth_Å": -0.94, "its_closest_approaches_Å": {"Hf": 1.86, "O": 2.01}, "what_came_clear": [{"what": "Cl", "through": "the top", "clear_after_fs": 124, "kinetic_energy_far_away_eV": 1.32, "degrees_from_the_normal": 14, "turned_by_degrees": 166, "cost_of_the_rest_of_its_way_when_taken_out_eV": 0.31}], "greatest_kinetic_energy_of_one_of_the_slab's_atoms_eV": {"O": {"in_the_trajectory": 0.52, "from_a_head-on_collision_of_two_free_atoms": 4.29}, "Hf": {"in_the_trajectory": 2.12, "from_a_head-on_collision_of_two_free_atoms": 2.76}}, "where_the_energy_is_at_the_end_eV": {"the_motion_of_all_that_left": 1.32, "the_motion_of_all_that_stayed": 1.54, "potential_energy": 2.07, "taken_up_by_friction": 0.15, "lost_by_the_total's_error": -0.09}, "some_steps": {"columns": ["fs", "the projectile's depth, Å", "its kinetic energy, eV", "its nearest atom, Å", "the slab's kinetic energy, eV", "the potential energy, eV"], "rows": [[1.3, -3.53, 5.09, "O 3.92", 0.0, -0.09], [13.2, -2.9, 5.21, "O 3.36", 0.0, -0.23], [24.9, -2.27, 5.54, "O 2.81", 0.02, -0.59], [36.2, -1.64, 5.86, "O 2.32", 0.07, -0.96], [51.0, -0.97, 0.62, "Hf 1.87", 0.62, 3.76], [53.2, -0.94, 0.05, "Hf 1.86", 0.98, 3.99], [72.9, -1.51, 2.72, "O 2.41", 2.2, 0.07], [90.2, -2.13, 2.1, "O 2.77", 1.37, 1.52], [109.6, -2.74, 1.76, "O 3.36", 1.21, 2.03], [151.4, null, null, null, 1.39, 2.25]]}}, "the_hardest_collision": {"about": "The step with the greatest force on the projectile, before anything had left. Its potential energy counts from the slab at rest and the projectile far away, and is a single point in each method on r²SCAN's structures.", "fs": 53.2, "depth_Å": -0.94, "nearest_atom": "Hf", "distance_Å": 1.86, "r²SCAN_force_eV_per_Å": 23.0, "the_projectile's_kinetic_energy_eV": 0.05, "potential_energy_eV": {"r²SCAN": 3.99, "r²SCAN+rVV10": 3.82, "PBEsol": 3.51, "RPBE": 4.65}, "the_methods'_spread": "1.14 eV, which is 23% of the impact's energy"}, "starting_structure": {"about": "36 atoms at and beneath the first contact, relaxed in r²SCAN. All places are in Cartesian Å, with x and y from the aim, and z from the host's top. The line of flight crosses x = y = 0 at z = -0.90.", "cell": [[11.87, 0.0, 0.0], [-4.945, 11.033, 0.0], [0.0, 0.0, 26.0]], "r²SCAN_gap_on_these_k-points_eV": 4.42, "atoms": ["O 1.43 -0.90 0.00", "O -4.18 2.77 0.00", "O -1.24 1.86 -0.44", "O 4.37 -1.82 -0.44", "O -1.31 -1.90 -0.56", "O 4.96 1.78 -0.56", "O -0.65 5.46 -0.56", "Hf -0.09 -0.03 -0.90", "O 1.19 1.65 -0.96", "O 1.32 -3.39 -1.17", "O -4.29 0.29 -1.17", "O 1.98 3.97 -1.17", "Hf -0.04 3.39 -1.18", "Hf -0.70 -3.96 -1.18", "Hf 2.52 -1.72 -1.43", "Hf -3.09 1.96 -1.43", "Hf -3.16 -1.50 -1.48", "Hf 3.10 2.18 -1.48", "O 3.52 0.17 -1.97", "O -2.08 3.85 -1.97", "O -2.74 -3.51 -1.97", "O -1.94 0.07 -2.18", "O 3.67 -3.60 -2.18", "O 0.83 -0.79 -2.50", "O 0.01 3.03 -3.14", "O -0.65 -4.32 -3.14", "O 2.71 2.11 -3.54", "O -3.55 -1.57 -3.54", "O 2.85 -1.68 -3.76", "O -2.75 2.00 -3.76", "Hf 3.87 0.24 -4.08", "O -1.13 -1.82 -4.22", "Hf -2.24 0.02 -4.30", "Hf 0.82 -1.23 -4.49", "O -0.31 0.59 -4.62", "Hf 0.96 2.17 -4.77"]}, "run_times": ["r²SCAN relaxation in VASP (144 atoms): 2,528 s on 32 vCPUs (Intel Xeon).", "single points of a free atom or molecule in VASP, in several spin states (r²SCAN) (1 atoms): 28 s on 16 vCPUs (AMD EPYC).", "a leg of a r²SCAN trajectory in VASP, 3 runs (145 atoms): 1,765 to 7,989 s each on 32 vCPUs (AMD EPYC, Intel Xeon).", "single points in VASP (r²SCAN, r²SCAN+rVV10, PBEsol, RPBE), 2 runs (144 to 145 atoms): 798 to 1,066 s each on 32 vCPUs (AMD EPYC, Intel Xeon).", "single points of a free atom or molecule in VASP, in several spin states (r²SCAN, r²SCAN+rVV10, PBEsol, RPBE) (1 atoms): 68 s on 16 vCPUs (AMD EPYC).", "r²SCAN single point in VASP, with Bader's charges by critic2 (144 atoms): 340 s on 32 vCPUs (Intel Xeon)."]}